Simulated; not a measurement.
{"formula": "Ba4As2S", "space_group": "I-42d", "property": "orbital make-up of the electronic states", "method": {"name": "r²SCAN+rVV10, with Löwdin's projections of the states", "program": "our DFT code", "known_error": "In our tests on 61 crystals, our DFT code and VASP agreed within 0.05 eV on a centre and 1 point on a share nine times in ten, but another choice of orbitals often changes a share by 10 to 60% of itself, and typically moves a centre by 0.1 eV, or by 0.3 for an early metal's d and 0.7 for a metal's p."}, "notes": ["Our DFT code projects the states on free atoms' orbitals, made orthogonal by Löwdin's method, and our own script averages over energy, so counts and shares are approximate.", "A shell's centre is the mean energy of the middle 80% of its filled states, over all its element's atoms, and its marks are the means around their 10% and 90% points. Its count includes its share of the bonds, so a formally empty shell has one too.", "Energies are from the valence-band top, and states are counted down to −17 eV. A shell may have gaps between its marks, so its centre is a mean and needn't be a level. Weight in a distant band can pull a mark far out, and the centre too.", "The shares of the highest filled and the lowest empty state are means over any states that are degenerate with them. Those within 0.3 eV can differ, since a flatter band nearby can outweigh that state.", "The rest of the states lies in shells that aren't named, such as most elements' outer s, or in no orbital, as between the atoms. Most metals' empty p shells aren't projected on, so their neighbours' counts and shares take in part of that weight.", "The empty d shell of Ba is projected on for the shares, and not for the counts.", "The d shell of Ba is wide enough to take in part of the neighbours' states, so its weight in the filled states can be too high.", "These states are calculated without spin–orbit coupling, which would split Ba 5p.", "The remaining notes are on the crystal's structure and ground state.", "The gap in r²SCAN+rVV10 is typically 20 to 30% too narrow, by our tests."], "values": {"filled_shells": {"Ba 5p": {"electrons_per_atom": 6.0, "centre_eV": -13.14, "lower_mark_eV": -13.7, "upper_mark_eV": -12.6}, "As 4s": {"electrons_per_atom": 1.8, "centre_eV": -8.71, "lower_mark_eV": -9.8, "upper_mark_eV": -8.6}, "As 4p": {"electrons_per_atom": 5.0, "centre_eV": -0.78, "lower_mark_eV": -1.6, "upper_mark_eV": -0.3}, "S 3p": {"electrons_per_atom": 5.4, "centre_eV": -2.49, "lower_mark_eV": -2.7, "upper_mark_eV": -1.8}}, "shares_within_0.3_eV_of_the_valence_band_top_percent": {"As 4p": 73, "Ba 5d": 20, "S 3p": 1, "the rest": 5}, "shares_within_0.3_eV_of_the_conduction_band_bottom_percent": {"Ba 5d": 91, "As 4p": 2, "S 3p": 1, "As 4s": 1, "the rest": 5}, "shares_of_the_highest_filled_state_percent": {"As 4p": 77, "Ba 5d": 17, "S 3p": 1, "the rest": 5}, "shares_of_the_lowest_empty_state_percent": {"Ba 5d": 93, "As 4p": 1, "the rest": 6}}, "structure": {"cell": {"a": 9.819, "c": 9.806}, "sites": [["Ba", "16e", 0.0692, 0.1837, 0.3083], ["As", "8d", 0.3729, 0.25, 0.125], ["S", "4a", 0, 0, 0]], "relaxed_in": "r²SCAN+rVV10", "starting_structure": "a guess, made by putting other elements into another crystal's structure, and relaxing or resizing it with learned potentials"}, "ground_state": {"method": "r²SCAN+rVV10", "program": "our DFT code", "energy_above_hull_meV_per_atom": 0, "magnetic_order": "none"}, "notes_on_the_results": {"notes": ["The highest energy at which Ba 5p holds most of the states is −12.76 eV, and the next band begins 0.95 eV above that."]}, "run_times": {"this_property": ["Our DFT code, r²SCAN+rVV10 single point with density of states, 2 runs (14 atoms, 4×4×4 k-mesh, 8×8×8 k-mesh for the density of states): 41 to 53 s each on 16 vCPUs (AMD EPYC).", "Of these, the runs added for the analysis of the shells (methods run: r²SCAN+rVV10) used 14 vCPU-minutes.", "Of these, the runs added for the analysis of the band edges (methods run: r²SCAN+rVV10) used 11 vCPU-minutes.", "A calculation may also rest on runs that weren't added for it."]}}